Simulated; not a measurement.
{"reaction": "Pt(CH3)2(cod) + Si2Cl6 → Pt(SiCl3)(CH3)(cod) + SiCl3CH3", "what": "Silylation in the gas: CH3 on Pt changes places with SiCl3 on the Si of Si2Cl6.", "abbreviations": {"cod": "1,5-cyclooctadiene, C8H12"}, "about": "One reaction of two uncharged molecules in the gas. The first is a precursor for atomic layer or chemical vapour deposition, a fragment of one or the product of its earlier exchanges, and the other a co-reactant, etchant, by-product or radical that it may meet. Such reactions run where doses overlap, and are only analogues of those on a surface. The reaction was listed by rule, so the same pair may react faster in another way, and its molecules may never have been made. Each is taken as a monomer, though some, such as BH3 and many of Al's, dimerise. Formulas show which atoms are joined, and no multiple bonds.", "method": {"program": "PySCF 2.15.1, in Gaussian basis sets with density fitting. Elements beyond Kr have scalar-relativistic core potentials, and lighter ones no relativity.", "search": "The learned potential OrbMol-v2 searched each molecule's shapes, conformers and spins. It sought the path from random guesses with the bonds half made, and by drawing the free molecules together, and followed each saddle down on both sides. Isomers of one complex are taken to interconvert freely.", "structures": "The lowest few forms of each molecule and the lowest path's saddles were relaxed in ωB97X-D3(BJ), in def2-TZVP with def2-SVP on C and H. So were that path's intermediates, and the reactants' complex and the deepest one where the potential binds them by over 34 kJ/mol, in one whole spin. That functional also gave the harmonic vibrations (by finite differences), the dipoles, the Mayer bond orders and the Hirshfeld charges, whose free atoms are spherical, spin-restricted Hartree–Fock ones.", "energies": "Single points on those structures in def2-TZVPD, with no counterpoise correction. ωB97M-V is the main method, and each molecule has the spin that is lowest in it. Open shells are unrestricted, and so is a singlet saddle, pair's complex or molecule with a partly filled d shell, where ωB97X-D3(BJ) finds that lower. Those states were tested for stability only in that functional, from which the others start. The d⁰ molecules of Cr, Ru and Os were tested too, unless a doubt says otherwise, but are taken as open shells only where all four functionals prefer that by 8 kJ/mol or more, since exact exchange favours it. Other singlet molecules are restricted and untested. r²SCAN has no exact exchange, and usually puts barriers too low. Spin–orbit coupling is left out, but for the levels of free O, OH and halogen atoms, which are from separate first-order PBE0 runs in our DFT code.", "thermal_terms": "Ideal gases at 1 bar, of rigid rotors with unscaled harmonic vibrations, each in one conformer. The entropy of modes under about 100 cm⁻¹ is damped by Grimme's formula. All the methods share these terms.", "rates": "Transition-state theory from the free reactants over each saddle, with Eckart's tunnelling. That is in series with their meeting, as hard spheres 5 Å across, and with the products' parting, by detailed balance with such a meeting (or for a single product, with its falling apart at kT/h). They're forward rates, in the limit of high pressure, with any complex in a steady state. An error of 10 kJ/mol changes one eightfold at 300 °C. The shared entropies' error can be tenfold too, and isn't in the spread."}, "known_errors": ["Against measurements on small molecules, ωB97M-V missed three of our five marks. Its reaction enthalpies are off by 7 kJ/mol on average (8%) in 27 cases with no transition metal, which passed, and by 20 (24%) in 14 with one, which missed. Its 16 rates of abstraction are off threefold on average, which passed. Its 12 other rates are off twentyfold, and their changes between like cases by 106%, which missed. The worst are its only two of transition metals: Ti(NMe2)4 with NH3 is ten million times too slow, for no known reason, and Fe(CO)4 with H2, which changes spin, 20,000 times too fast. Its 20 activation energies are off by 7 kJ/mol (42%), which missed. In that order CCSD(T), which lacks that Ti case, is off by 6%, 16%, elevenfold, eightfold and 21%. Four more cases have no calculated rate. Nearly all the rates are of silanes and germanes, and none is of Mo, W, Ru, Rh or Ir, nor of an exchange between centres, a silylation, an addition to an oxo or a transfer of O.", "In 47 random cases with a rate, most of them small, a separate search from other random starts gave one over ten times higher in 1 (2%), by 300,000 times, and over ten times lower in 2.", "DFT refines only the potential's lowest saddle for a stage, unless that fails. "], "molecules": {"Pt(CH3)2(cod)": {"spin": "singlet", "reacting_bonds": ["Pt–C 2.06 Å, order 0.93"], "charges_e": ["Pt +0.36"], "dipole_D": 3.82, "symmetry_number": 2}, "Si2Cl6": {"spin": "singlet", "reacting_bonds": ["Si–Si 2.31 Å, order 0.90"], "charges_e": ["Si +0.24"], "dipole_D": 0.0, "symmetry_number": 6}, "Pt(SiCl3)(CH3)(cod)": {"spin": "singlet", "reacting_bonds": ["Pt–Si 2.28 Å, order 0.94"], "charges_e": ["Pt +0.26"], "dipole_D": 7.97, "symmetry_number": 1}, "SiCl3CH3": {"spin": "singlet", "reacting_bonds": ["Si–C 1.84 Å, order 1.18"], "charges_e": ["Si +0.36"], "dipole_D": 2.03, "symmetry_number": 3}}, "reaction_enthalpy_at_298_K_kJ_mol": {"ωB97M-V": -162.6, "PW6B95-D3(BJ)": -154.5, "PBE0-D3(BJ)": -147.5, "r²SCAN-D4": -144.6, "range": "18.0 kJ/mol, 12% of their mean size", "signs": "agree"}, "of_which_zero_point_kJ_mol": 1.4, "reaction_entropy_at_298_K_J_mol_K": 5.5, "ωB97M-V_reaction_free_energy_at_1_bar_kJ_mol": {"100 °C": -165.0, "200 °C": -166.1, "300 °C": -167.2, "400 °C": -168.5}, "paths": [{"whole_spin": "singlet", "tries": 208, "path": "The lowest found. A lower one may exist.", "stages": [{"saddle_between": "the reactants' complex and an intermediate that of the reacting bonds has only the old Pt–C and the new Pt–Si, by descents in DFT", "imaginary_mode_cm-1": "79i", "enthalpy_over_the_free_reactants_at_298_K_kJ_mol": {"ωB97M-V": 120.6, "PW6B95-D3(BJ)": 103.1, "PBE0-D3(BJ)": 117.1, "r²SCAN-D4": 127.9, "range": "24.8 kJ/mol, 21% of their mean size", "signs": "agree"}, "of_which_zero_point_kJ_mol": 10.0, "entropy_at_298_K_J_mol_K": -215.5, "parting": ["Pt–C 2.08 Å, order 0.99", "Si–Si 2.54 Å, order 0.73"], "forming": ["Pt–Si 2.36 Å, order 0.69", "Si–C 3.25 Å, order 0.00"], "other_bonds_between_the_two": ["Pt–Si 3.09 Å, order 0.15"], "charge_on_the_first_reactants_atoms_e": 0.38, "structure_Å": "Pt 0.00 0.00 0.00; C 0.30 -0.65 -1.99; H 1.05 -1.44 -2.01; H 0.61 0.17 -2.65; H -0.67 -1.03 -2.34; C -1.47 1.03 -1.05; H -2.25 0.29 -1.29; H -1.91 1.80 -0.40; H -1.14 1.50 -1.98; C -1.97 -0.86 1.37; H -2.77 -0.60 0.67; C -1.39 0.17 2.05; H -1.79 1.17 1.88; C -0.37 0.07 3.16; H -0.90 -0.05 4.13; H 0.14 1.04 3.22; C 0.68 -1.04 2.99; H 0.31 -2.00 3.39; H 1.55 -0.77 3.61; C 1.17 -1.25 1.57; H 2.23 -1.05 1.43; C 0.61 -2.07 0.61; H 1.29 -2.38 -0.20; C -0.64 -2.91 0.71; H -0.35 -3.92 1.06; H -1.04 -3.05 -0.31; C -1.74 -2.33 1.61; H -1.50 -2.50 2.67; H -2.68 -2.87 1.42; Cl 2.26 4.32 0.70; Si 0.76 2.99 0.27; Cl -0.17 3.89 -1.33; Cl -0.54 3.34 1.85; Si 2.14 0.94 -0.28; Cl 3.28 -0.76 -0.87; Cl 2.69 2.10 -1.90; Cl 3.29 1.32 1.42"}, {"saddle_between": "an intermediate that of the reacting bonds has only the old Pt–C and the new Pt–Si and the products' complex, by descents on the potential, whose saddle is like this one", "imaginary_mode_cm-1": "22i", "enthalpy_over_the_free_reactants_at_298_K_kJ_mol": {"ωB97M-V": -44.2, "PW6B95-D3(BJ)": -50.3, "PBE0-D3(BJ)": -27.4, "r²SCAN-D4": -12.7, "range": "37.6 kJ/mol, 112% of their mean size", "signs": "agree"}, "of_which_zero_point_kJ_mol": 9.5, "entropy_at_298_K_J_mol_K": -223.2, "parting": ["Pt–C 2.39 Å, order 0.38", "Si–Si 3.73 Å, order 0.03"], "forming": ["Pt–Si 2.30 Å, order 0.95", "Si–C 1.99 Å, order 0.88"], "other_bonds_between_the_two": ["Pt–Si 2.41 Å, order 0.60", "C–Si 2.75 Å, order 0.14"], "charge_on_the_first_reactants_atoms_e": 0.31, "structure_Å": "Pt 0.00 0.00 0.00; C -1.52 -1.55 -1.00; H -1.47 -1.58 0.10; H -2.55 -1.33 -1.28; H -1.24 -2.56 -1.32; C 1.22 -1.64 0.35; H 0.70 -2.52 -0.05; H 1.33 -1.74 1.43; H 2.22 -1.64 -0.10; C -1.45 -0.12 2.41; H -1.47 -1.21 2.48; C -0.28 0.50 2.65; H 0.58 -0.11 2.94; C -0.03 1.99 2.65; H -0.30 2.40 3.65; H 1.05 2.15 2.55; C -0.76 2.82 1.57; H -1.77 3.09 1.91; H -0.21 3.76 1.46; C -0.89 2.19 0.19; H -0.33 2.68 -0.61; C -1.91 1.36 -0.21; H -2.09 1.31 -1.29; C -3.05 0.85 0.64; H -3.44 -0.06 0.18; H -3.87 1.59 0.56; C -2.76 0.58 2.13; H -2.79 1.52 2.70; H -3.58 -0.03 2.53; Cl -1.88 -0.74 -3.79; Si -0.40 -0.57 -2.31; Cl 0.23 1.33 -2.94; Cl 1.05 -1.87 -2.93; Si 2.09 0.95 0.01; Cl 2.20 3.02 -0.11; Cl 3.35 0.36 -1.48; Cl 3.15 0.57 1.75"}], "lowest_complexes_found": [{"what": "the products' complex", "enthalpy_over_the_free_reactants_at_298_K_kJ_mol": {"ωB97M-V": -192.3, "PW6B95-D3(BJ)": -184.8, "PBE0-D3(BJ)": -176.5, "r²SCAN-D4": -167.6, "range": "24.7 kJ/mol, 14% of their mean size", "signs": "agree"}, "entropy_at_298_K_J_mol_K": -169.4, "parting": ["Pt–C 5.61 Å, order 0.00", "Si–Si 4.68 Å, order 0.00"], "forming": ["Pt–Si 2.28 Å, order 0.95", "Si–C 1.83 Å, order 1.20"], "other_bonds_between_the_two": ["C–Si 2.94 Å, order 0.12"], "charge_on_the_first_reactants_atoms_e": 0.17}, {"what": "an intermediate that of the reacting bonds has only the old Pt–C and the new Pt–Si", "enthalpy_over_the_free_reactants_at_298_K_kJ_mol": {"ωB97M-V": -85.5, "PW6B95-D3(BJ)": -82.1, "PBE0-D3(BJ)": -65.7, "r²SCAN-D4": -49.7, "range": "35.8 kJ/mol, 51% of their mean size", "signs": "agree"}, "entropy_at_298_K_J_mol_K": -217.2, "parting": ["Pt–C 2.10 Å, order 1.13", "Si–Si 3.32 Å, order 0.08"], "forming": ["Pt–Si 2.30 Å, order 0.85", "Si–C 2.87 Å, order 0.06"], "other_bonds_between_the_two": ["Pt–Si 2.40 Å, order 0.78"], "charge_on_the_first_reactants_atoms_e": 0.31}]}], "rates": {"°C": [100, 200, 300, 400], "log10_rate_constant_cm3_per_molecule_and_s": {"ωB97M-V": [-34.6, -30.8, -28.3, -26.6], "PW6B95-D3(BJ)": [-32.1, -28.9, -26.7, -25.2], "PBE0-D3(BJ)": [-34.1, -30.4, -28.0, -26.3], "r²SCAN-D4": [-35.6, -31.6, -29.0, -27.1], "range": [3.5, 2.7, 2.3, 1.9]}, "ωB97M-V_log10_chance_per_collision": [-24.8, -21.1, -18.7, -16.9], "ωB97M-V_limited_at_300_°C_by": "a saddle", "ωB97M-V_tunnelling_factor_at_the_highest_saddle": [1.0, 1.0, 1.0, 1.0]}, "doubts": ["Some of these results are doubtful; see the notes after them."], "notes_on_the_results": {"doubts": ["On the potential the singlet saddle's descent towards the reactants stops in a strained form, about 83 kJ/mol over them. The way between the two wasn't sought, so the barrier may be higher."]}, "run_times": ["search over shapes, conformers and spins, with the learned potential OrbMol-v2, 2 runs (29 atoms): 114 to 180 s each on 16 vCPUs (AMD EPYC).", "ωB97X-D3(BJ) relaxations and vibrations, and single points in four functionals, in PySCF, 3 runs (8 to 29 atoms): 155 to 2,460 s each on 8 vCPUs (AMD EPYC).", "search over shapes, conformers and spins, with the learned potential OrbMol-v2, 2 runs (8 atoms): 11 to 23 s each on 4 vCPUs (AMD EPYC).", "ωB97X-D3(BJ) relaxations and vibrations, and single points in four functionals, in PySCF (29 atoms): 4,980 s on 16 vCPUs (Intel Xeon).", "search for a reaction's path, with the learned potential OrbMol-v2, 2 runs (37 atoms): 2,946 to 3,858 s each on 16 vCPUs (AMD EPYC).", "ωB97X-D3(BJ) saddle search and vibrations, and single points in four functionals, in PySCF, 2 runs (37 atoms): 10,446 to 48,150 s each on 32 vCPUs (AMD EPYC).", "ωB97X-D3(BJ) relaxation of a complex, its vibrations, and single points in four functionals, in PySCF, 2 runs (37 atoms): 20,879 to 24,163 s each on 32 vCPUs (AMD EPYC)."]}